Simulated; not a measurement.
{"series": "N at the Σ7 (321)[-111] symmetric tilt boundary of fcc metals", "what_changes": "the host", "about": "These values are gathered from the members' own records, and the series may have further members that aren't given here. A pair of members is compared in the methods that have both. The methods disagree on it if two put it in opposite orders, each by more than any stated margin, and it's otherwise too close to tell if one is within that margin. Signs are counted likewise. A percentage is null where the mean size is within the margin. Agreement between methods doesn't show that they're right.", "quantities": [{"quantity": "segregation energy, in eV: the guest's lowest form at the boundary less its lowest in the bulk, so negative where it's bound", "methods_and_checks": ["r²SCAN relaxations, from a learned potential's search, with the other methods as single points on those structures, scaled to their own lattices. They're at 0 K, with one guest in a small periodic cell. In our tests on 14 cases in metals, twice the area moved the lowest segregation energy by 0.04 eV on average (6% of the mean size, and at most 0.20 eV), and the change in the work of separation by 0.05 eV on average (5% of the mean size, and at most 0.39 eV). Harder searches on other potentials found a form over 0.05 eV lower, in the bulk or at the boundary, in none of 40 random cases, and on the faces in 1 of 40. This sort missed its lab check, of segregation energies in metals. Differences between guests' enthalpies in one metal were off by 0.43 eV, or 139% of their measured size. The median of three of our higher-energy boundaries stood for a polycrystal. Ours is the lowest site's energy at 0 K, while a measurement is made hot, and averages over many sites."], "members": [{"member": "Cu", "r²SCAN": -0.58, "PBEsol": -0.54, "RPBE": -0.46}, {"member": "Rh", "r²SCAN": -0.95, "PBEsol": -0.92, "RPBE": -0.85}, {"member": "Ir", "r²SCAN": -1.08, "PBEsol": -1.25, "RPBE": -1.0}], "agreement": {"margin": 0.05, "all methods": {"on_each_member's_sign": {"agree": 3, "disagree": 0}, "on_each_pair's_order": {"agree": 3, "disagree": 0}}, "PBEsol against r²SCAN": {"on_each_member's_sign": {"agree": 3, "disagree": 0}, "on_each_pair's_order": {"agree": 3, "disagree": 0}, "mean_difference": -0.0333, "mean_absolute_difference_as_percent_of_the_mean_size": 9.2, "mean_absolute_difference_in_changes_between_members_as_percent_of_their_mean_size": 42.0}, "RPBE against r²SCAN": {"on_each_member's_sign": {"agree": 3, "disagree": 0}, "on_each_pair's_order": {"agree": 3, "disagree": 0}, "mean_difference": 0.1, "mean_absolute_difference_as_percent_of_the_mean_size": 11.5, "mean_absolute_difference_in_changes_between_members_as_percent_of_their_mean_size": 8.0}}}, {"quantity": "change in the ideal work of separation, in eV for each guest, when the boundary is parted into two free faces, with the guest in its lowest form on or just under either face", "methods_and_checks": ["r²SCAN relaxations, from a learned potential's search, with the other methods as single points on those structures, scaled to their own lattices. They're at 0 K, with one guest in a small periodic cell. In our tests on 14 cases in metals, twice the area moved the lowest segregation energy by 0.04 eV on average (6% of the mean size, and at most 0.20 eV), and the change in the work of separation by 0.05 eV on average (5% of the mean size, and at most 0.39 eV). Harder searches on other potentials found a form over 0.05 eV lower, in the bulk or at the boundary, in none of 40 random cases, and on the faces in 1 of 40. This sort passed its lab check, of the sign of a guest's effect on cohesion in metals. Most of those measurements are loose, and the size of the change is unchecked."], "members": [{"member": "Cu", "r²SCAN": -0.5, "PBEsol": -0.57, "RPBE": -0.47}, {"member": "Rh", "note": "In r²SCAN, on the faces, the cell without the guest is magnetic, which may be an artefact.", "r²SCAN": -1.44, "PBEsol": -1.48, "RPBE": -1.48}, {"member": "Ir", "r²SCAN": -2.15, "PBEsol": -2.17, "RPBE": -2.21}], "agreement": {"margin": 0.05, "all methods": {"on_each_member's_sign": {"agree": 3, "disagree": 0}, "on_each_pair's_order": {"agree": 3, "disagree": 0}}, "PBEsol against r²SCAN": {"on_each_member's_sign": {"agree": 3, "disagree": 0}, "on_each_pair's_order": {"agree": 3, "disagree": 0}, "mean_difference": -0.0433, "mean_absolute_difference_as_percent_of_the_mean_size": 3.2, "mean_absolute_difference_in_changes_between_members_as_percent_of_their_mean_size": 3.0}, "RPBE against r²SCAN": {"on_each_member's_sign": {"agree": 3, "disagree": 0}, "on_each_pair's_order": {"agree": 3, "disagree": 0}, "mean_difference": -0.0233, "mean_absolute_difference_as_percent_of_the_mean_size": 3.2, "mean_absolute_difference_in_changes_between_members_as_percent_of_their_mean_size": 5.5}}}]}